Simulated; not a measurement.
{"material": "Pnma Pd₃B(001) on Pna2₁ CdP₂(100)", "family": "metals on semiconductors and insulators", "design": {"substrate": "CdP2", "film": "Pd3B", "fit": 1}, "method": "One abrupt interface between two stoichiometric slabs in vacuum, at 0 K, with the film strained to the substrate. Indices are on the axes of each space group's standard setting. Each crystal was relaxed beforehand in r²SCAN+rVV10 in VASP. The learned potential PET-MAD ranked its faces and endings, and with D3 chose the arrangement, and but for magnetic metals and some other magnets set the film's thinning and inner displacements and each slab's far face, which DFT holds as they are. r²SCAN+rVV10 in our DFT code (PAW, 480 eV, dipole correction) relaxed up to 6 Å on each side of the interface, and the same atoms of each slab alone, for up to three pairs of endings. The values are those of the pair with the highest work of separation less the cost of its two cuts, which is the potential's less what the bare slabs gain in DFT. Band edges are those of the unstrained bulk crystals in HSE06, plus any spin–orbit shift from r²SCAN in VASP, lined up by the atoms' potentials in each slab's middle, and followed to the interface along any field there.", "check_against_measurements": {"summary": "The barriers were compared with published measurements on 249 pairs, whatever face was measured and with a pair's two barriers related by its measured gap, and were 0.45 eV off for electrons and 0.53 for holes (root mean square), with the largest misses on wide gaps. Their differences between two substrates under one metal beat predicting none, though for electrons only narrowly without the gaps of over 5 eV, but those between two metals on one substrate didn't: they were 0.44 eV off against 0.38, though 70% of those measured at 0.2 eV or more had the right sign. The works were compared with those of 62 pairs, mostly from liquid drops on ceramics or glass and then raised by 28% (the median by which the solid metals' calculated surface energies exceed their liquids' measured surface tensions), and were 0.76 J/m² too high on average, most of all on nitrides, SiC and diamond, and their differences were worse than predicting none (1.04 against 0.54 J/m²). The dipole is unchecked. Where two metals' barriers were calculated to differ by 0.65 eV or more, the measured difference was typically a third of that, so a ranking of metals is the calculation's, and may not hold in real contacts. The 25 electron barriers that were calculated at 0.6 eV or less, with 1.5 eV or more for holes, were 0.5 eV too low on average. About a fifth of the library was added after this comparison: most of its magnets, ordered alloys and semimetals, every crystal of over 24 atoms, and those with Pr, Nd or a noble gas. Eleven electron barriers with those metals, seven of them Cr's, were then 0.77 eV off, or 0.43 without Cr on BN, which was 2.2 eV too low. Three more were stopped unfinished.", "properties": {"electron barrier": {"bar": "missed, with an error in a change of substrate of 0.63 eV, against a bar of 0.40 and 1.31 for predicting no change", "least_change_taken_as_resolved": "0.65 eV"}, "hole barrier": {"bar": "missed, with an error in a change of substrate of 0.80 eV, against a bar of 0.40 and 1.71 for predicting no change", "least_change_taken_as_resolved": "0.8 eV"}}, "failed": {"a barrier's change between two metals on one substrate": "an error of 0.44 eV, against a bar of 0.40 and 0.38 for predicting no change", "work of separation": "an error in a change of 1.04 J/m², against a bar of 0.45 and 0.54 for predicting no change"}}, "known_limit": "Against measurements of liquid metals on crystals with a gap, this method's works of separation did worse than predicting no change. They are those of ideal, clean faces, and can be many times the measured ones, above all on diamond, SiC and nitrides.", "warnings": ["Nothing tests how far the two crystals would react in time, or whether this interface could be grown. Other faces, endings or oxygen contents can give very different values."], "caution": "Some of these results are doubtful; see the notes after them.", "substrate": {"formula": "CdP2", "space_group": "Pna2_1", "lattice_lengths_A": [9.919, 5.402, 5.17], "face": "(100)", "cells_in_the_ending": 1, "outer_planes_before_relaxing": "Cd, P at 0.3 Å, P₂ at 1.5 Å, P at 2.7 Å", "on_the_relaxed_bare_face": "each element's outermost atom lies at a depth of 0.0 Å for P and 0.3 Å for Cd", "hse06_gap_eV": 2.12, "r2scan_rvv10_gap_without_spin_orbit_coupling_eV": 1.6, "spin_orbit_coupling_included": true, "bare_ionisation_energy_eV": 5.06, "bare_electron_affinity_eV": 2.94}, "film": {"formula": "Pd3B", "space_group": "Pnma", "lattice_lengths_A": [5.474, 7.608, 4.852], "face": "(001)", "cells_in_the_ending": 1, "outer_planes_before_relaxing": "B, Pd₃ at 0.5 Å, Pd₃ at 1.3 Å, B at 1.8 Å", "on_the_relaxed_bare_face": "each element's outermost atom lies at a depth of 0.0 Å for Pd and 0.1 Å for B", "note": "The lattice lengths are the unstrained crystal's, and the bare levels the strained film's.", "bare_work_function_eV": 4.98}, "fit": "2 cells of Pd₃B(001) on 3 of CdP₂(100), with [100] along [010], in 83.8 Å² and 152 atoms; the film is strained by +1.9% and −1.3% in the plane and −0.1% along its normal", "values": {"electron_barrier_eV": 1.18, "hole_barrier_eV": 0.94, "work_of_separation_J_per_m2": 1.75, "shortest_distance_across_A": 2.32, "interface_dipole_eV": 0.86}, "standard_errors": {}, "definitions": {"electron_barrier_eV": "The substrate's conduction edge less the Fermi level.", "hole_barrier_eV": "The Fermi level less the substrate's valence edge.", "work_of_separation_J_per_m2": "The energy to part the interface into two relaxed slabs, with the film still strained.", "shortest_distance_across_A": "The shortest distance between an atom of the substrate and one of the film.", "interface_dipole_eV": "How far joining raises the film's levels against the substrate's, from where a common vacuum level puts them."}, "search": ["the learned potential PET-MAD, with D3's dispersion, relaxed 32 placings, and has a work of separation of 1.88 J/m² for this one", "CdP₂ ends, before relaxing and in one cell of its face, in Cd, P at 0.3 Å, P₂ at 1.5 Å, P at 2.7 Å", "Pd₃B ends, before relaxing and in one cell of its face, in B, Pd₃ at 0.5 Å, Pd₃ at 1.3 Å, B at 1.8 Å"], "other_endings": [], "bonding": "shortest distance across 2.32 Å (Pd–P, the film's atom first); contacts within 1.17 times their covalent radii and 0.7 Å of both atoms' shortest: Pd–P 7.2 per nm² at 2.32–2.59 Å, B–Cd 1.2 per nm² at 2.42 Å, Pd–Cd 11.9 per nm² at 2.70–3.05 Å", "structure": {"cell_A": [[0.0, 5.402, 0.0], [-15.51, 0.0, 0.0], [0.0, 0.0, 43.2]], "symbols": "Cd P P P P Cd Cd P P P P Cd Cd P P P P Cd Cd P P P P Cd Cd P P P P Cd Cd P P P P Cd Cd P P P P Cd Cd P P P P Cd Cd P P P P Cd Cd P P P P Cd Cd P P P P Cd Cd P P P P Cd B Pd Pd Pd Pd Pd Pd B B Pd Pd Pd Pd Pd Pd B B Pd Pd Pd Pd Pd Pd B B Pd Pd Pd Pd Pd Pd B B Pd Pd Pd Pd Pd Pd B B Pd Pd Pd Pd Pd Pd B B Pd Pd Pd Pd Pd Pd B B Pd Pd Pd Pd Pd Pd B B Pd Pd Pd Pd Pd Pd B B Pd Pd Pd Pd Pd Pd B", "substrate_atoms": 72, "positions_from_the_learned_potential_A": [[-7.55, 0.64, 6.99], [-5.82, 2.5, 6.7], [-6.93, 3.84, 8.0], [-9.63, 1.5, 8.15], [-8.55, 3.02, 9.25], [-10.33, 4.85, 9.6], [-7.75, 2.16, 11.49], [-5.96, 0.32, 11.82], [-6.98, 4.18, 12.95], [-9.57, 1.23, 13.07], [-8.55, 5.08, 14.2], [-10.34, 3.24, 14.53], [-7.75, 0.54, 16.45], [-5.96, 2.38, 16.78], [-6.98, 3.93, 17.91], [-9.57, 1.48, 18.03], [-8.55, 3.02, 19.15], [-10.34, 4.86, 19.49], [-7.77, 2.15, 21.43], [-5.93, 0.32, 21.71], [-6.96, 4.17, 22.8], [-9.55, 1.21, 23.11], [-8.49, 5.01, 24.14], [-10.64, 3.35, 24.47], [-2.38, 0.64, 6.99], [-0.65, 2.5, 6.7], [-1.76, 3.84, 8.0], [-4.46, 1.5, 8.15], [-3.38, 3.02, 9.25], [-5.16, 4.85, 9.6], [-2.58, 2.16, 11.49], [-0.79, 0.32, 11.82], [-1.81, 4.18, 12.95], [-4.4, 1.23, 13.07], [-3.38, 5.08, 14.2], [-5.17, 3.24, 14.53], [-2.58, 0.54, 16.45], [-0.79, 2.38, 16.78], [-1.81, 3.93, 17.91], [-4.4, 1.48, 18.03], [-3.38, 3.02, 19.15], [-5.17, 4.86, 19.49], [-2.55, 2.21, 21.39], [-0.78, 0.34, 21.73], [-1.88, 4.25, 22.87], [-4.36, 1.26, 22.92], [-3.22, 5.36, 24.24], [-5.5, 2.86, 24.5], [-12.72, 0.64, 6.99], [-10.99, 2.5, 6.7], [-12.1, 3.84, 8.0], [-14.8, 1.5, 8.15], [-13.72, 3.02, 9.25], [-15.5, 4.85, 9.6], [-12.92, 2.16, 11.49], [-11.13, 0.32, 11.82], [-12.15, 4.18, 12.95], [-14.74, 1.23, 13.07], [-13.72, 5.08, 14.2], [-15.51, 3.24, 14.53], [-12.92, 0.54, 16.45], [-11.13, 2.38, 16.78], [-12.15, 3.93, 17.91], [-14.74, 1.48, 18.03], [-13.72, 3.02, 19.15], [-15.51, 4.86, 19.49], [-12.89, 2.12, 21.35], [-11.07, 0.36, 21.74], [-12.19, 4.2, 22.7], [-14.66, 1.18, 22.96], [-13.69, 5.0, 24.12], [-0.07, 3.2, 24.26], [-8.45, 5.04, 36.42], [-12.33, 2.17, 36.49], [-7.03, 3.61, 36.5], [-9.88, 3.62, 36.49], [-7.04, 0.95, 35.86], [-9.87, 0.96, 35.86], [-12.33, 4.86, 35.71], [-8.45, 2.47, 35.31], [-12.33, 1.29, 34.67], [-8.46, 4.4, 34.18], [-13.7, 2.89, 34.09], [-10.96, 2.89, 34.08], [-13.71, 0.2, 33.37], [-10.95, 0.2, 33.38], [-8.45, 1.72, 33.32], [-12.33, 4.06, 32.86], [-8.46, 5.23, 32.2], [-12.33, 2.16, 31.77], [-7.07, 3.66, 31.69], [-9.83, 3.67, 31.68], [-7.07, 0.93, 30.94], [-9.84, 0.97, 30.93], [-12.32, 4.88, 30.87], [-8.43, 2.49, 30.47], [-12.29, 1.4, 29.79], [-8.46, 4.36, 29.42], [-13.69, 2.93, 29.27], [-10.94, 2.97, 29.25], [-13.71, 0.27, 28.55], [-11.0, 0.29, 28.45], [-8.5, 1.61, 28.39], [-12.36, 4.07, 27.98], [-7.93, 5.11, 27.57], [-12.25, 2.34, 26.84], [-6.91, 3.43, 26.8], [-9.62, 3.9, 26.91], [-7.22, 0.7, 25.84], [-9.98, 1.08, 25.76], [-12.32, 5.05, 26.04], [-8.49, 2.26, 26.39], [-0.7, 5.04, 36.42], [-4.58, 2.17, 36.49], [-14.79, 3.61, 36.5], [-2.12, 3.62, 36.49], [-14.79, 0.95, 35.86], [-2.12, 0.96, 35.86], [-4.58, 4.86, 35.71], [-0.7, 2.47, 35.31], [-4.57, 1.29, 34.67], [-0.7, 4.4, 34.18], [-5.95, 2.89, 34.09], [-3.2, 2.89, 34.08], [-5.96, 0.2, 33.37], [-3.2, 0.2, 33.38], [-0.7, 1.72, 33.32], [-4.58, 4.06, 32.86], [-0.7, 5.23, 32.2], [-4.58, 2.16, 31.77], [-14.83, 3.66, 31.69], [-2.08, 3.67, 31.68], [-14.84, 0.97, 30.97], [-2.09, 0.96, 30.97], [-4.6, 4.86, 30.86], [-0.7, 2.53, 30.5], [-4.53, 1.34, 29.81], [-0.68, 4.39, 29.35], [-5.92, 2.84, 29.31], [-3.15, 2.89, 29.27], [-5.96, 0.14, 28.41], [-3.2, 0.18, 28.56], [-0.7, 1.66, 28.46], [-4.53, 3.95, 28.01], [-0.68, 5.21, 27.38], [-4.48, 2.14, 26.94], [-14.75, 3.75, 26.85], [-2.09, 3.73, 26.75], [-14.75, 0.98, 26.01], [-2.1, 0.96, 26.07], [-4.58, 4.88, 26.06], [-0.67, 2.34, 26.49]], "relaxed_positions_A": [[-7.55, 0.64, 6.99], [-5.82, 2.5, 6.7], [-6.93, 3.84, 8.0], [-9.63, 1.5, 8.15], [-8.55, 3.02, 9.25], [-10.33, 4.85, 9.6], [-7.75, 2.16, 11.49], [-5.96, 0.32, 11.82], [-6.98, 4.18, 12.95], [-9.57, 1.23, 13.07], [-8.55, 5.08, 14.2], [-10.34, 3.24, 14.53], [-7.75, 0.54, 16.45], [-5.96, 2.38, 16.78], [-6.98, 3.93, 17.91], [-9.57, 1.48, 18.03], [-8.55, 3.02, 19.15], [-10.34, 4.86, 19.49], [-7.75, 2.14, 21.41], [-5.96, 0.27, 21.76], [-7.04, 4.17, 22.87], [-9.6, 1.26, 23.0], [-8.59, 5.12, 24.16], [-10.61, 3.2, 24.52], [-2.38, 0.64, 6.99], [-0.65, 2.5, 6.7], [-1.76, 3.84, 8.0], [-4.46, 1.5, 8.15], [-3.38, 3.02, 9.25], [-5.16, 4.85, 9.6], [-2.58, 2.16, 11.49], [-0.79, 0.32, 11.82], [-1.81, 4.18, 12.95], [-4.4, 1.23, 13.07], [-3.38, 5.08, 14.2], [-5.17, 3.24, 14.53], [-2.58, 0.54, 16.45], [-0.79, 2.38, 16.78], [-1.81, 3.93, 17.91], [-4.4, 1.48, 18.03], [-3.38, 3.02, 19.15], [-5.17, 4.86, 19.49], [-2.6, 2.2, 21.4], [-0.83, 0.34, 21.72], [-1.91, 4.24, 22.87], [-4.4, 1.27, 22.96], [-3.24, 5.34, 24.25], [-5.54, 2.88, 24.55], [-12.72, 0.64, 6.99], [-10.99, 2.5, 6.7], [-12.1, 3.84, 8.0], [-14.8, 1.5, 8.15], [-13.72, 3.02, 9.25], [-15.5, 4.85, 9.6], [-12.92, 2.16, 11.49], [-11.13, 0.32, 11.82], [-12.15, 4.18, 12.95], [-14.74, 1.23, 13.07], [-13.72, 5.08, 14.2], [-15.51, 3.24, 14.53], [-12.92, 0.54, 16.45], [-11.13, 2.38, 16.78], [-12.15, 3.93, 17.91], [-14.74, 1.48, 18.03], [-13.72, 3.02, 19.15], [-15.51, 4.86, 19.49], [-12.9, 2.12, 21.36], [-11.12, 0.31, 21.74], [-12.21, 4.18, 22.81], [-14.71, 1.2, 22.93], [-13.76, 5.05, 24.16], [-0.11, 3.19, 24.3], [-8.43, 5.04, 36.47], [-12.31, 2.17, 36.54], [-7.01, 3.61, 36.54], [-9.85, 3.61, 36.54], [-7.01, 0.95, 35.9], [-9.85, 0.96, 35.9], [-12.31, 4.86, 35.75], [-8.43, 2.47, 35.36], [-12.3, 1.29, 34.71], [-8.43, 4.4, 34.23], [-13.68, 2.89, 34.13], [-10.93, 2.89, 34.12], [-13.69, 0.2, 33.42], [-10.92, 0.2, 33.42], [-8.43, 1.71, 33.36], [-12.31, 4.05, 32.91], [-8.43, 5.22, 32.24], [-12.31, 2.16, 31.82], [-7.05, 3.66, 31.74], [-9.81, 3.67, 31.73], [-7.05, 0.93, 31.0], [-9.81, 0.97, 31.01], [-12.31, 4.87, 30.92], [-8.41, 2.51, 30.54], [-12.31, 1.38, 29.85], [-8.44, 4.36, 29.45], [-13.67, 2.94, 29.32], [-10.93, 2.94, 29.31], [-13.67, 0.26, 28.58], [-10.96, 0.25, 28.57], [-8.47, 1.63, 28.5], [-12.3, 4.06, 28.01], [-7.96, 5.15, 27.59], [-12.23, 2.29, 26.93], [-6.89, 3.47, 26.88], [-9.64, 3.82, 26.98], [-7.14, 0.7, 25.86], [-9.9, 0.99, 26.01], [-12.28, 4.97, 26.07], [-8.41, 2.24, 26.45], [-0.67, 5.04, 36.47], [-4.55, 2.17, 36.54], [-14.76, 3.61, 36.54], [-2.1, 3.61, 36.54], [-14.76, 0.95, 35.9], [-2.09, 0.96, 35.9], [-4.55, 4.86, 35.75], [-0.67, 2.47, 35.36], [-4.55, 1.29, 34.71], [-0.67, 4.4, 34.23], [-5.92, 2.89, 34.13], [-3.18, 2.89, 34.12], [-5.93, 0.2, 33.42], [-3.17, 0.2, 33.42], [-0.67, 1.71, 33.36], [-4.55, 4.05, 32.91], [-0.67, 5.22, 32.24], [-4.55, 2.16, 31.82], [-14.8, 3.66, 31.74], [-2.05, 3.67, 31.73], [-14.81, 0.96, 31.01], [-2.05, 0.96, 31.01], [-4.57, 4.85, 30.89], [-0.68, 2.54, 30.51], [-4.51, 1.33, 29.85], [-0.66, 4.41, 29.38], [-5.9, 2.85, 29.35], [-3.14, 2.9, 29.32], [-5.95, 0.16, 28.47], [-3.18, 0.2, 28.59], [-0.68, 1.68, 28.48], [-4.53, 3.97, 28.07], [-0.66, 5.23, 27.4], [-4.48, 2.14, 27.02], [-14.72, 3.74, 26.9], [-2.06, 3.73, 26.83], [-14.7, 0.96, 26.07], [-2.07, 0.97, 26.05], [-4.53, 4.85, 26.11], [-0.64, 2.34, 26.51]], "largest_force_eV_per_A": 0.046}, "notes_on_the_results": {"warnings": ["The crystals have begun to react or mix, and the values include that. These atoms have lost at least half of their shortest bonds to their own crystal, and are bonded to the other: 1 Pd of Pd₃B (from B to P)."]}, "run_times": ["structure search with the learned potential PET-MAD and D3 (152 atoms): 307 s on 16 vCPUs (AMD EPYC).", "r²SCAN+rVV10 potentials and edges of a bulk crystal in our DFT code (12 atoms): 7 s on 16 vCPUs (AMD EPYC).", "HSE06 band edges of a bulk crystal in our DFT code (12 atoms): 13 s on 16 vCPUs (AMD EPYC).", "r²SCAN+rVV10 relaxation of a slab in our DFT code, 3 runs (72 to 152 atoms): 104 to 812 s each on 16 vCPUs (AMD EPYC, Intel Xeon).", "r²SCAN+rVV10 single point of a slab in our DFT code, 3 runs (72 to 152 atoms): 59 to 507 s each on 16 vCPUs (Intel Xeon)."]}